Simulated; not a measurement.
{"property": "segregation of a dopant, solute or vacancy to a planar fault", "host": "Ru", "host_structure": "hcp", "fault": "coherent twin boundary on (1 0 -1 1)", "guest": "interstitial F", "series": ["Interstitials at the coherent twin boundary on (1 0 -1 1) in hcp Ru"], "definition": "A segregation energy is that of the cell with the guest at a site, less that with it at the reference, 6.8 Å from the fault's middle. A negative one means that the fault binds the guest. The crystal is mirrored across the boundary.", "method": "r²SCAN, with plane waves and PAW, in a fixed periodic cell of 252 sites, in which the faults lie 19 Å apart and the guest 9.7 Å from its images. The learned potential PET-MAD, which knows no charge, relaxed 23 starts, in the empty spheres near the fault and far from it. r²SCAN relaxed every atom from 5 starts, among them the potential's lowest forms, keeping each start's symmetry. The plane waves faded out smoothly about a cutoff of 570 eV, with Gaussian smearing of 0.2 eV, and energies are taken to zero width. It was relaxed on 4×3×1 k-points, and its energy is on 7×6×1 (generalised). The DFT code's search for lower electronic states ran on each final structure, on the coarser mesh, and included magnetic ones. PBEsol and RPBE repeated the main sites as single points on r²SCAN's structures, at 510 and 510 eV. The structures were scaled by 0.996 for PBEsol and 1.011 for RPBE, which brings the pure host to that functional's own volume. There is no spin–orbit coupling, and no vibration or temperature. Neighbours are listed out to 3.22 Å, or to 1.22 times the nearest one's distance if that is more.", "known_errors": "These segregation energies haven't been checked against measurements. Wider or longer cells, or denser k-meshes, moved the energies of ten substitutional solutes in nonmagnetic elemental metals by 0.005 eV (5%) on average, and at most by 0.02. Larger cells weren't tried in compounds. A search with three times the starts and no symmetry changed one of 13 cases drawn at random, none of them an interstitial, by over 0.01 eV. That was Ni in TiN, by 0.06, which can leave its site in several directions. A metal's expansion is an estimate, corrected by the finer mesh's stress and a guessed stiffness, and can differ by 0.05 Å from its relaxed structure's.", "segregation_energy_on_the_lowest_site_found_in_the_fault's_own_layers_eV": {"r2SCAN": -1.297, "PBEsol": -1.333, "RPBE": -1.248}, "agreement": "The methods agree on the sign. They span 0.085, or 7% of their mean size.", "sites": [{"height_ang": 1.07, "segregation_energy_eV": {"r2SCAN": -1.297, "PBEsol": -1.333, "RPBE": -1.248}, "r2SCAN": {"neighbours_ang": "1 Ru at 1.972, 1 Ru at 2.019, 2 Ru at 2.057, 1 Ru at 2.618, 2 Ru at 3.027, 2 Ru at 3.118, 2 Ru at 3.197", "bader_charge_e": -0.71, "segregation_on_the_coarser_mesh_eV": -1.33}}, {"height_ang": 1.45, "segregation_energy_eV": {"r2SCAN": -1.228}, "r2SCAN": {"neighbours_ang": "1 Ru at 1.975, 2 Ru at 2.082, 2 Ru at 2.260, 1 Ru at 2.652, 2 Ru at 2.923, 1 Ru at 3.044, 2 Ru at 3.085", "bader_charge_e": -0.72, "segregation_on_the_coarser_mesh_eV": -1.264}}, {"height_ang": 3.13, "segregation_energy_eV": {"r2SCAN": -0.21}, "r2SCAN": {"neighbours_ang": "1 Ru at 1.997, 2 Ru at 2.042, 2 Ru at 2.316, 1 Ru at 2.462, 2 Ru at 3.064, 2 Ru at 3.117, 1 Ru at 3.135", "bader_charge_e": -0.73, "segregation_on_the_coarser_mesh_eV": -0.227}}, {"height_ang": -6.75, "role": "the reference", "stands_at_eV": 0.0, "r2SCAN": {"neighbours_ang": "1 Ru at 1.937, 3 Ru at 1.984, 1 Ru at 2.786, 2 Ru at 3.085, 2 Ru at 3.100, 2 Ru at 3.112, 2 Ru at 3.166, 1 Ru at 3.191", "bader_charge_e": -0.7}}, {"height_ang": 7.42, "segregation_energy_eV": {"r2SCAN": 0.279}, "r2SCAN": {"neighbours_ang": "3 Ru at 1.995, 3 Ru at 2.325, 2 Ru at 3.169, 2 Ru at 3.183, 1 Ru at 3.195, 1 Ru at 3.219", "bader_charge_e": -0.73, "segregation_on_the_coarser_mesh_eV": 0.282}}], "relaxation_volume_at_the_reference_from_the_cell's_pressure_r2SCAN_ang3": 13.4, "clean_fault_r2SCAN": {"energy_mJ_per_m2": 589, "expansion_along_the_normal_ang": 0.06, "volume_for_each_site_ang3": 13.55}, "perfect_crystal_r2SCAN": {"space_group": "P6_3/mmc (194)", "unstrained_cell_to_which_the_indices_refer": {"a_ang": 2.704, "b_ang": 2.704, "c_ang": 4.263, "alpha": 90.0, "beta": 90.0, "gamma": 120.0}, "bulk_modulus_at_fixed_shape_and_sites_GPa": 338}, "structures_r2SCAN": {"about": "The atoms are those nearest the guest, in Å from it, with z along the fault's normal.", "cell_ang": [[0.0, -9.727, 0.0], [9.465, 4.864, 0.0], [0.0, 0.0, 37.078]], "at_a_height_of_1.07_ang": ["F 0.000 0.000 0.000", "Ru 0.000 -1.671 1.047", "Ru 0.000 1.479 1.375", "Ru 1.543 0.138 -1.353", "Ru -1.543 0.138 -1.353", "Ru 0.000 2.381 -1.088", "Ru -1.350 -2.489 -1.069", "Ru 1.350 -2.489 -1.069", "Ru -2.693 -1.341 0.816", "Ru 2.693 -1.341 0.816", "Ru 2.684 1.253 1.204", "Ru -2.684 1.253 1.204", "Ru 1.347 -0.248 2.934", "Ru -1.347 -0.248 2.934", "Ru 0.000 -1.329 -3.006", "Ru 0.000 1.265 -3.386", "Ru 2.729 2.395 -1.087", "Ru -2.729 2.395 -1.087", "Ru 1.381 3.554 0.804", "Ru -1.381 3.554 0.804", "Ru -1.415 -3.679 1.205", "Ru 1.415 -3.679 1.205", "Ru 0.000 -2.514 3.348", "Ru 4.075 0.124 -1.101", "Ru -4.075 0.124 -1.101", "Ru 1.384 2.395 3.260", "Ru -1.384 2.395 3.260", "Ru -2.734 -1.347 -3.024", "Ru 2.734 -1.347 -3.024", "Ru 2.713 1.265 -3.372"], "at_the_reference": ["F 0.000 0.000 0.000", "Ru 0.000 -1.688 0.950", "Ru 0.000 -0.182 -1.974", "Ru 1.585 1.108 0.443", "Ru -1.585 1.108 0.443", "Ru 0.000 2.444 -1.337", "Ru 1.341 -2.439 -1.331", "Ru -1.341 -2.439 -1.331", "Ru 2.700 -1.321 0.760", "Ru -2.700 -1.321 0.760", "Ru 1.358 -0.215 2.792", "Ru -1.358 -0.215 2.792", "Ru 2.686 -0.166 -1.668", "Ru -2.686 -0.166 -1.668", "Ru 0.000 2.050 2.446", "Ru -1.379 3.590 0.750", "Ru 1.379 3.590 0.750", "Ru -2.746 2.470 -1.365", "Ru 2.746 2.470 -1.365", "Ru -1.385 1.341 -3.442", "Ru 1.385 1.341 -3.442", "Ru 0.000 -4.037 0.353", "Ru 1.423 -2.861 2.552", "Ru -1.423 -2.861 2.552", "Ru 1.376 -1.307 -3.757", "Ru -1.376 -1.307 -3.757", "Ru 4.088 0.936 0.369", "Ru -4.088 0.936 0.369", "Ru -2.699 2.067 2.498", "Ru 2.699 2.067 2.498"]}, "run_times": ["r²SCAN relaxation of the perfect crystal, in the DFT code (2 atoms): 19 s on 8 vCPUs (AMD EPYC).", "a search of a boundary's structures on the learned potential PET-MAD (36 atoms): 39 s on 16 vCPUs (Intel Xeon).", "r²SCAN relaxation of a fault, with single points of it and of the perfect crystal, in the DFT code (36 atoms): 875 s on 16 vCPUs (AMD EPYC).", "a search of a guest's sites and forms on the learned potential PET-MAD (252 atoms): 186 s on 16 vCPUs (AMD EPYC).", "r²SCAN runs of the wide cell without a guest, in the DFT code (252 atoms): 632 s on 32 vCPUs (Intel Xeon).", "r²SCAN runs of the wide cell without a guest, in the DFT code (252 atoms): 3,319 s on 16 vCPUs (Intel Xeon).", "r²SCAN relaxation and single point of a guest at one site, in the DFT code, 5 runs (253 atoms): 3,160 to 10,297 s each on 32 vCPUs (AMD EPYC, Intel Xeon).", "PBEsol search for the perfect crystal's volume, in the DFT code (2 atoms): 7 s on 8 vCPUs (AMD EPYC).", "PBEsol single points on r²SCAN's structures, in the DFT code, 2 runs (253 atoms): 75 s each on one H100.", "RPBE search for the perfect crystal's volume, in the DFT code (2 atoms): 9 s on 8 vCPUs (AMD EPYC).", "RPBE single points on r²SCAN's structures, in the DFT code, 2 runs (253 atoms): 74 to 77 s each on one H100."]}